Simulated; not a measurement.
{"formula": "RbSnBr2F", "space_group": "P2_1/m", "property": "orbital make-up of the electronic states", "method": {"name": "r²SCAN+rVV10, with Löwdin's projections of the states", "program": "our DFT code", "known_error": "In our tests on 61 crystals, our DFT code and VASP agreed within 0.05 eV on a centre and 1 point on a share nine times in ten, but another choice of orbitals often changes a share by 10 to 60% of itself, and typically moves a centre by 0.1 eV, or by 0.3 for an early metal's d and 0.7 for a metal's p."}, "notes": ["Our DFT code projects the states on free atoms' orbitals, made orthogonal by Löwdin's method, and our own script averages over energy, so counts and shares are approximate.", "A shell's centre is the mean energy of the middle 80% of its filled states, over all its element's atoms, and its marks are the means around their 10% and 90% points. Its count includes its share of the bonds, so a formally empty shell has one too.", "What a shell has below the lowest energy that is counted, as in the 2s bands of N, O and F, is left out, so its count can be short.", "Energies are from the valence-band top, and states are counted down to −12 eV, or −17 for Rb 4p and Sn 5s. A shell may have gaps between its marks, so its centre is a mean and needn't be a level. Weight in a distant band can pull a mark far out, and the centre too.", "The shares of the highest filled and the lowest empty state are means over any states that are degenerate with them. Those within 0.3 eV can differ, since a flatter band nearby can outweigh that state.", "The rest of the states lies in shells that aren't named, such as most elements' outer s, or in no orbital, as between the atoms. Most metals' empty p shells aren't projected on, so their neighbours' counts and shares take in part of that weight.", "These states are calculated without spin–orbit coupling, which would split Br 4p, Rb 4p and Sn 5p.", "The remaining notes are on the crystal's structure and ground state.", "The gap of a halide in r²SCAN+rVV10 is typically 25 to 35% too narrow, by our tests."], "structure": {"cell": {"a": 8.213, "b": 4.338, "c": 8.295, "beta": 107.65}, "sites": [["Rb", "2e", 0.1572, 0.25, 0.3663], ["Sn", "2e", 0.6386, 0.25, 0.1679], ["Br", "2e", 0.1424, 0.25, 0.8967], ["Br", "2e", 0.532, 0.25, 0.696], ["F", "2e", 0.8159, 0.25, 0.4033]], "relaxed_in": "r²SCAN+rVV10", "starting_structure": "a guess, made by putting other elements into another crystal's structure, and relaxing or resizing it with learned potentials"}, "values": {"filled_shells": {"Rb 4p": {"electrons_per_atom": 6.0, "centre_eV": -9.65, "lower_mark_eV": -9.7, "upper_mark_eV": -9.6}, "Sn 5s": {"electrons_per_atom": 1.8, "centre_eV": -4.5, "lower_mark_eV": -6.8, "upper_mark_eV": -0.3}, "Sn 5p": {"electrons_per_atom": 1.2, "centre_eV": -3.17, "lower_mark_eV": -4.5, "upper_mark_eV": -1.0}, "Br 4p": {"electrons_per_atom": 5.5, "centre_eV": -1.98, "lower_mark_eV": -3.5, "upper_mark_eV": -0.7}, "F 2p": {"electrons_per_atom": 5.7, "centre_eV": -4.17, "lower_mark_eV": -6.0, "upper_mark_eV": -3.0}}, "shares_within_0.3_eV_of_the_valence_band_top_percent": {"Br 4p": 65, "Sn 5s": 25, "Sn 5p": 6, "F 2p": 2, "the rest": 2}, "shares_within_0.3_eV_of_the_conduction_band_bottom_percent": {"Sn 5p": 71, "Br 4p": 9, "F 2p": 3, "the rest": 17}, "shares_of_the_highest_filled_state_percent": {"Br 4p": 75, "Sn 5s": 17, "Sn 5p": 5, "F 2p": 1, "the rest": 1}, "shares_of_the_lowest_empty_state_percent": {"Sn 5p": 68, "Br 4p": 6, "F 2p": 3, "the rest": 23}}, "ground_state": {"method": "r²SCAN+rVV10", "program": "our DFT code", "energy_above_hull_meV_per_atom": 0, "magnetic_order": "none"}, "notes_on_the_results": {"notes": ["The highest energy at which Rb 4p holds most of the states is −9.52 eV, and the next band begins 2.60 eV above that."]}, "run_times": {"this_property": ["Our DFT code, r²SCAN+rVV10 single point with density of states (10 atoms, 96 k-points, 637-point k-mesh for the density of states): 35 s on 16 vCPUs (Intel Xeon)."]}}